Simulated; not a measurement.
{"series": "The 180° wall on (21-30), an IDB* with a kink every 2½ cells, whose step moves those kinks, in GaN, on its own relaxed lattice, with a defect at (0.333, 0.667, 0) and (0.333, 0.667, −0.5) of the non-polar parent's cell, in a supercell of 216 sites", "what_changes": "the defect", "about": "These values are gathered from the members' own records, and the series may have further members that aren't given here. A pair of members is compared in the methods that have both. The methods disagree on it if two put it in opposite orders, each by more than any stated margin, and it's otherwise too close to tell if one is within that margin. Signs are counted likewise. A percentage is null where the mean size is within the margin. Agreement between methods doesn't show that they're right.", "quantities": [{"quantity": "the defect's binding energy to the wall, in eV", "methods_and_checks": ["Plane-wave PAW DFT at 0 K in the DFT code. The structures are r²SCAN+rVV10's, and the other methods are single points on those, scaled to their own lattices. No measured binding energy was found. In cells of 1.5 to 2.25 times the area, those of 54 cases in wurtzites changed on average by 7% of their mean size (one more took another form), three in PbTiO₃ by 27% and nine in HfO₂ by 23%."], "members": [{"member": "Sc in place of Ga paired with O in place of N, with a charge of +1", "r²SCAN+rVV10": 0.098, "r²SCAN": 0.091, "PBEsol": 0.101, "LDA": 0.108, "HSE06": 0.096}, {"member": "Sc in place of Ga paired with a vacancy of N, with a charge of +1", "r²SCAN+rVV10": 0.428, "r²SCAN": 0.417, "PBEsol": 0.41, "LDA": 0.432, "HSE06": 0.424}], "agreement": {"margin": 0.02, "all methods": {"on_each_member's_sign": {"agree": 2, "disagree": 0}, "on_each_pair's_order": {"agree": 1, "disagree": 0}}, "r²SCAN against r²SCAN+rVV10": {"on_each_member's_sign": {"agree": 2, "disagree": 0}, "on_each_pair's_order": {"agree": 1, "disagree": 0}, "mean_difference": -0.009, "mean_absolute_difference_as_percent_of_the_mean_size": 3.4, "mean_absolute_difference_in_changes_between_members_as_percent_of_their_mean_size": 1.2}, "PBEsol against r²SCAN+rVV10": {"on_each_member's_sign": {"agree": 2, "disagree": 0}, "on_each_pair's_order": {"agree": 1, "disagree": 0}, "mean_difference": -0.0075, "mean_absolute_difference_as_percent_of_the_mean_size": 4.0, "mean_absolute_difference_in_changes_between_members_as_percent_of_their_mean_size": 6.4}, "LDA against r²SCAN+rVV10": {"on_each_member's_sign": {"agree": 2, "disagree": 0}, "on_each_pair's_order": {"agree": 1, "disagree": 0}, "mean_difference": 0.007, "mean_absolute_difference_as_percent_of_the_mean_size": 2.7, "mean_absolute_difference_in_changes_between_members_as_percent_of_their_mean_size": 1.8}, "HSE06 against r²SCAN+rVV10": {"on_each_member's_sign": {"agree": 2, "disagree": 0}, "on_each_pair's_order": {"agree": 1, "disagree": 0}, "mean_difference": -0.003, "mean_absolute_difference_as_percent_of_the_mean_size": 1.1, "mean_absolute_difference_in_changes_between_members_as_percent_of_their_mean_size": 0.6}}}, {"quantity": "the barrier of the step through the defect, as the mean of its two directions, less the clean wall's, in eV", "methods_and_checks": ["Plane-wave PAW DFT at 0 K in the DFT code. The structures are r²SCAN+rVV10's, and the other methods are single points on those, scaled to their own lattices. These barriers are for a periodic cell, and none has been checked against a measurement. In AlN eight defects' effects on one changed by 100% of their mean size, on average, in a cell of twice the area."], "members": [{"member": "Sc in place of Ga paired with O in place of N, with a charge of +1", "r²SCAN+rVV10": -0.363, "r²SCAN": -0.342, "PBEsol": -0.332, "LDA": -0.36, "HSE06": -0.327}, {"member": "Sc in place of Ga paired with a vacancy of N, with a charge of +1", "r²SCAN+rVV10": -0.585, "r²SCAN": -0.574, "PBEsol": -0.571, "LDA": -0.6, "HSE06": -0.561}], "agreement": {"margin": 0.02, "all methods": {"on_each_member's_sign": {"agree": 2, "disagree": 0}, "on_each_pair's_order": {"agree": 1, "disagree": 0}}, "r²SCAN against r²SCAN+rVV10": {"on_each_member's_sign": {"agree": 2, "disagree": 0}, "on_each_pair's_order": {"agree": 1, "disagree": 0}, "mean_difference": 0.016, "mean_absolute_difference_as_percent_of_the_mean_size": 3.4, "mean_absolute_difference_in_changes_between_members_as_percent_of_their_mean_size": 4.5}, "PBEsol against r²SCAN+rVV10": {"on_each_member's_sign": {"agree": 2, "disagree": 0}, "on_each_pair's_order": {"agree": 1, "disagree": 0}, "mean_difference": 0.0225, "mean_absolute_difference_as_percent_of_the_mean_size": 4.7, "mean_absolute_difference_in_changes_between_members_as_percent_of_their_mean_size": 7.7}, "LDA against r²SCAN+rVV10": {"on_each_member's_sign": {"agree": 2, "disagree": 0}, "on_each_pair's_order": {"agree": 1, "disagree": 0}, "mean_difference": -0.006, "mean_absolute_difference_as_percent_of_the_mean_size": 1.9, "mean_absolute_difference_in_changes_between_members_as_percent_of_their_mean_size": 8.1}, "HSE06 against r²SCAN+rVV10": {"on_each_member's_sign": {"agree": 2, "disagree": 0}, "on_each_pair's_order": {"agree": 1, "disagree": 0}, "mean_difference": 0.03, "mean_absolute_difference_as_percent_of_the_mean_size": 6.3, "mean_absolute_difference_in_changes_between_members_as_percent_of_their_mean_size": 5.4}}}, {"quantity": "the highest climb to pass the defect, in the harder direction, less the clean wall's barrier, in eV", "methods_and_checks": ["Plane-wave PAW DFT at 0 K in the DFT code. The structures are r²SCAN+rVV10's, and the other methods are single points on those, scaled to their own lattices. These barriers are for a periodic cell, and none has been checked against a measurement. In AlN eight defects' effects on one changed by 100% of their mean size, on average, in a cell of twice the area."], "members": [{"member": "Sc in place of Ga paired with O in place of N, with a charge of +1", "r²SCAN+rVV10": 0.403, "r²SCAN": 0.39, "PBEsol": 0.39, "LDA": 0.415, "HSE06": 0.394}, {"member": "Sc in place of Ga paired with a vacancy of N, with a charge of +1", "r²SCAN+rVV10": 0.484, "r²SCAN": 0.454, "PBEsol": 0.439, "LDA": 0.488, "HSE06": 0.436}], "agreement": {"margin": 0.02, "all methods": {"on_each_member's_sign": {"agree": 2, "disagree": 0}, "on_each_pair's_order": {"agree": 1, "disagree": 0}}, "r²SCAN against r²SCAN+rVV10": {"on_each_member's_sign": {"agree": 2, "disagree": 0}, "on_each_pair's_order": {"agree": 1, "disagree": 0}, "mean_difference": -0.0215, "mean_absolute_difference_as_percent_of_the_mean_size": 4.8, "mean_absolute_difference_in_changes_between_members_as_percent_of_their_mean_size": 21.0}, "PBEsol against r²SCAN+rVV10": {"on_each_member's_sign": {"agree": 2, "disagree": 0}, "on_each_pair's_order": {"agree": 1, "disagree": 0}, "mean_difference": -0.029, "mean_absolute_difference_as_percent_of_the_mean_size": 6.5, "mean_absolute_difference_in_changes_between_members_as_percent_of_their_mean_size": 39.5}, "LDA against r²SCAN+rVV10": {"on_each_member's_sign": {"agree": 2, "disagree": 0}, "on_each_pair's_order": {"agree": 1, "disagree": 0}, "mean_difference": 0.008, "mean_absolute_difference_as_percent_of_the_mean_size": 1.8, "mean_absolute_difference_in_changes_between_members_as_percent_of_their_mean_size": 9.9}, "HSE06 against r²SCAN+rVV10": {"on_each_member's_sign": {"agree": 2, "disagree": 0}, "on_each_pair's_order": {"agree": 1, "disagree": 0}, "mean_difference": -0.0285, "mean_absolute_difference_as_percent_of_the_mean_size": 6.4, "mean_absolute_difference_in_changes_between_members_as_percent_of_their_mean_size": 48.1}}}]}